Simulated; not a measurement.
{"material": "P-4m2 AlInAs₂(100) [zincblende (110)] on Cmcm BaPdS₂(110)", "family": "junctions of semiconductors and insulators", "design": {"substrate": "BaPdS2", "film": "AlInAs2", "fit": 1}, "method": "One abrupt interface between two stoichiometric slabs in vacuum, at 0 K, with the film strained to the substrate. Indices are on the axes of each space group's standard setting. Each crystal was relaxed beforehand in r²SCAN+rVV10 in VASP. The learned potential PET-MAD ranked its faces and endings, and with D3 chose the arrangement, and but for magnetic metals and some other magnets set the film's thinning and inner displacements and each slab's far face, which DFT holds as they are. r²SCAN+rVV10 in our DFT code (PAW, 480 eV, dipole correction) relaxed up to 6 Å on each side of the interface, and the same atoms of each slab alone, for up to three pairs of endings. The values are those of the pair with the highest work of separation less the cost of its two cuts, which is the potential's less what the bare slabs gain in DFT. Band edges are those of the unstrained bulk crystals in HSE06, plus any spin–orbit shift from r²SCAN in VASP, lined up by the atoms' potentials in each slab's middle, and followed to the interface along any field there.", "check_against_measurements": {"summary": "The valence offsets were compared with published measurements on 103 pairs, whatever face was measured, and the conduction offsets on 40, many of them derived from measured gaps. They were 0.91 and 0.93 eV off (root mean square). Half of the valence offsets were within 0.38 eV, but 19 missed by over 1 eV, and the worst by 3.9 eV. Sorted afterwards, those with a face that is said to be made neutral by a partly filled plane, or with a warning of a field, did no better than predicting no change, and those with a gap of over 6 eV were about 1.2 eV off. The work and the dipole are unchecked. About a fifth of the library was added after this comparison: most of its magnets, ordered alloys and semimetals, every crystal of over 24 atoms, and those with Pr, Nd or a noble gas.", "properties": {"valence offset": {"bar": "missed, with a mean error in a change of 0.92 eV, against a bar of 0.35 and 1.76 for predicting no change", "least_change_taken_as_resolved": "0.95 eV"}, "conduction offset": {"bar": "missed, with a mean error in a change of 0.70 eV, against a bar of 0.35 and 1.42 for predicting no change", "least_change_taken_as_resolved": "0.95 eV"}}}, "warnings": ["Under this face, AlInAs₂'s ordered cell has planes with unlike shares of In and Al, where a random alloy's are alike. So its bare levels and the values belong to this ordering and ending, and needn't be the alloy's.", "AlInAs₂ is a small ordered cell, which stands for a crystal whose mixed atoms are usually disordered. Its gap and band edges may differ from a random one's by a few tenths of an eV.", "Nothing tests how far the two crystals would react in time, or whether this interface could be grown. Other faces, endings or oxygen contents can give very different values."], "substrate": {"formula": "BaPdS2", "space_group": "Cmcm", "lattice_lengths_A": [6.777, 10.667, 5.605], "face": "(110)", "cells_in_the_ending": 1, "outer_planes_before_relaxing": "BaS, S at 1.2 Å, Pd₂ at 2.0 Å, S at 2.8 Å", "on_the_relaxed_bare_face": "each element's outermost atom lies at a depth of 0.0 Å for S, 0.2 Å for Ba and 1.9 Å for Pd", "hse06_gap_eV": 1.2, "r2scan_rvv10_gap_without_spin_orbit_coupling_eV": 0.33, "spin_orbit_coupling_included": true, "bare_ionisation_energy_eV": 4.14, "bare_electron_affinity_eV": 2.94}, "film": {"formula": "AlInAs2", "space_group": "P-4m2", "lattice_lengths_A": [4.14, 4.14, 5.898], "face": "(100)", "cells_in_the_ending": 1, "outer_planes_before_relaxing": "AlAs, InAs at 2.1 Å", "on_the_relaxed_bare_face": "each element's outermost atom lies at a depth of 0.0 Å for As, 0.7 Å for Al and 2.3 Å for In", "note": "The lattice lengths are the unstrained crystal's, and the bare levels the strained film's.", "hse06_gap_eV": 1.4, "r2scan_rvv10_gap_without_spin_orbit_coupling_eV": 1.22, "spin_orbit_coupling_included": true, "bare_ionisation_energy_eV": 5.41, "bare_electron_affinity_eV": 4.01}, "fit": "3 cells of AlInAs₂(100) on 2 of BaPdS₂(110), with [001] along [001], in 70.8 Å² and 136 atoms; the film is strained by +1.8% and −5.0% in the plane and +1.9% along its normal", "values": {"valence_offset_eV": 0.63, "conduction_offset_eV": 0.83, "work_of_separation_J_per_m2": 0.59, "shortest_distance_across_A": 2.43, "interface_dipole_eV": 1.9, "alignment": "staggered (type II), with the lower conduction edge in BaPdS₂ and the higher valence edge in AlInAs₂"}, "standard_errors": {}, "definitions": {"valence_offset_eV": "The film's valence edge less the substrate's.", "conduction_offset_eV": "The film's conduction edge less the substrate's.", "work_of_separation_J_per_m2": "The energy to part the interface into two relaxed slabs, with the film still strained.", "shortest_distance_across_A": "The shortest distance between an atom of the substrate and one of the film.", "interface_dipole_eV": "How far joining raises the film's levels against the substrate's, from where a common vacuum level puts them."}, "search": ["the learned potential PET-MAD, with D3's dispersion, relaxed 32 placings of 2 pairs of endings, and has a work of separation of 0.59 J/m² for this one", "BaPdS₂ ends, before relaxing and in one cell of its face, in BaS, S at 1.2 Å, Pd₂ at 2.0 Å, S at 2.8 Å", "AlInAs₂ ends, before relaxing and in one cell of its face, in AlAs, InAs at 2.1 Å", "AlInAs₂'s indices are on its ordered cell's axes, and its (100) is the (110) face of its parent zincblende"], "other_endings": ["in the same DFT with AlInAs₂ ending in InAs, AlAs at 2.1 Å, which ranks 0.05 J/m² behind: valence offset +0.41 eV, conduction offset +0.60 eV, dipole +1.53 eV and work of separation 0.54 J/m², with a bare ionisation energy of 5.26 eV for AlInAs₂ and In–S nearest across (its joined cell's furthest atom, of In, moved 0.91 Å)"], "bonding": "shortest distance across 2.43 Å (Al–S, the film's atom first); contacts within 1.17 times their covalent radii and 0.7 Å of both atoms' shortest: Al–S 2.8 per nm² at 2.43–2.46 Å, As–Ba 5.6 per nm² at 3.35–3.60 Å, Al–Ba 1.4 per nm² at 3.55 Å", "structure": {"cell_A": [[5.605, 0.0, 0.0], [0.0, 12.637, 0.0], [0.0, 0.0, 60.48]], "symbols": "Ba S S Pd Pd S S Ba Ba S S Pd Pd S S Ba Ba S S Pd Pd S S Ba Ba S S Pd Pd S S Ba Ba S S Pd Pd S S Ba Ba S S Pd Pd S S Ba Ba S S Pd Pd S S Ba Ba S S Pd Pd S S Ba In As Al As In As Al As In As Al As In As Al As In As Al As In As Al As In As Al As In As Al As In As Al As In As Al As In As Al As In As Al As In As Al As In As Al As In As Al As In As Al As In As Al As In As Al As", "substrate_atoms": 64, "positions_from_the_learned_potential_A": [[4.21, 1.13, 7.26], [4.2, 4.35, 7.05], [1.4, 6.27, 8.08], [2.8, 4.51, 8.93], [0.01, 4.5, 8.92], [4.21, 2.8, 9.8], [1.4, 4.59, 10.88], [1.4, 1.38, 10.98], [4.2, 4.12, 12.68], [4.2, 0.94, 12.77], [1.4, 2.68, 13.88], [2.8, 0.95, 14.68], [0.0, 0.95, 14.68], [4.2, 5.54, 15.49], [1.4, 0.96, 16.59], [1.4, 4.1, 16.68], [4.2, 0.49, 18.4], [4.2, 3.63, 18.49], [1.4, 5.36, 19.6], [2.8, 3.63, 20.4], [0.0, 3.63, 20.4], [4.2, 1.9, 21.21], [1.4, 3.64, 22.31], [1.4, 0.46, 22.4], [4.22, 3.18, 24.08], [4.14, 6.35, 24.24], [1.38, 1.8, 25.38], [2.72, 12.59, 26.15], [5.54, 0.04, 26.14], [4.2, 4.61, 26.82], [1.23, 0.02, 28.12], [1.74, 3.27, 28.09], [4.21, 7.45, 7.26], [4.2, 10.67, 7.05], [1.4, 12.59, 8.08], [2.8, 10.83, 8.93], [0.01, 10.82, 8.92], [4.21, 9.11, 9.8], [1.4, 10.91, 10.88], [1.4, 7.7, 10.98], [4.2, 10.44, 12.68], [4.2, 7.26, 12.77], [1.4, 9.0, 13.88], [2.8, 7.27, 14.68], [0.0, 7.27, 14.68], [4.2, 11.86, 15.49], [1.4, 7.27, 16.59], [1.4, 10.42, 16.68], [4.2, 6.81, 18.4], [4.2, 9.95, 18.49], [1.4, 11.68, 19.6], [2.8, 9.95, 20.4], [0.0, 9.95, 20.4], [4.2, 8.22, 21.21], [1.4, 9.96, 22.31], [1.4, 6.78, 22.4], [4.21, 9.53, 24.07], [4.12, 0.02, 24.24], [1.37, 8.09, 25.26], [2.75, 6.38, 26.15], [5.56, 6.39, 26.15], [4.2, 10.96, 26.9], [1.27, 6.42, 28.14], [1.66, 9.56, 27.85], [2.42, 1.0, 52.8], [1.07, 3.1, 53.43], [0.05, 3.1, 51.2], [4.38, 1.0, 51.12], [2.84, 1.0, 48.99], [1.3, 3.11, 49.04], [0.05, 3.11, 46.92], [4.38, 1.0, 46.91], [2.86, 1.0, 44.81], [1.33, 3.11, 44.81], [0.05, 3.11, 42.7], [4.38, 1.0, 42.7], [2.86, 1.0, 40.59], [1.33, 3.11, 40.59], [0.05, 3.11, 38.48], [4.38, 1.0, 38.48], [2.86, 1.0, 36.37], [1.33, 3.11, 36.37], [0.01, 3.09, 34.35], [4.36, 0.97, 34.24], [2.85, 0.94, 32.1], [1.38, 3.11, 32.35], [5.11, 3.13, 30.86], [4.13, 1.2, 29.82], [2.42, 5.21, 52.8], [1.07, 7.32, 53.43], [0.05, 7.32, 51.2], [4.38, 5.21, 51.12], [2.84, 5.21, 48.99], [1.3, 7.32, 49.04], [0.05, 7.32, 46.92], [4.38, 5.21, 46.91], [2.86, 5.21, 44.81], [1.33, 7.32, 44.81], [0.05, 7.32, 42.7], [4.38, 5.21, 42.7], [2.86, 5.21, 40.59], [1.33, 7.32, 40.59], [0.05, 7.32, 38.48], [4.38, 5.21, 38.48], [2.86, 5.21, 36.37], [1.33, 7.32, 36.37], [0.07, 7.37, 34.25], [4.42, 5.24, 34.32], [2.86, 5.28, 32.25], [1.32, 7.36, 32.11], [5.56, 7.1, 30.05], [4.11, 5.1, 29.98], [2.42, 9.42, 52.8], [1.07, 11.53, 53.43], [0.05, 11.53, 51.2], [4.38, 9.42, 51.12], [2.84, 9.42, 48.99], [1.3, 11.53, 49.04], [0.05, 11.53, 46.92], [4.38, 9.42, 46.91], [2.86, 9.43, 44.81], [1.33, 11.53, 44.81], [0.05, 11.53, 42.7], [4.38, 9.42, 42.7], [2.86, 9.43, 40.59], [1.33, 11.53, 40.59], [0.05, 11.53, 38.48], [4.38, 9.42, 38.48], [2.86, 9.43, 36.37], [1.33, 11.53, 36.37], [0.09, 11.52, 34.21], [4.35, 9.45, 34.21], [2.96, 9.43, 31.96], [1.29, 11.51, 32.02], [5.49, 11.75, 29.94], [4.43, 9.36, 29.76]], "relaxed_positions_A": [[4.21, 1.13, 7.26], [4.2, 4.35, 7.05], [1.4, 6.27, 8.08], [2.8, 4.51, 8.93], [0.01, 4.5, 8.92], [4.21, 2.8, 9.8], [1.4, 4.59, 10.88], [1.4, 1.38, 10.98], [4.2, 4.12, 12.68], [4.2, 0.94, 12.77], [1.4, 2.68, 13.88], [2.8, 0.95, 14.68], [0.0, 0.95, 14.68], [4.2, 5.54, 15.49], [1.4, 0.96, 16.59], [1.4, 4.1, 16.68], [4.2, 0.49, 18.4], [4.2, 3.63, 18.49], [1.4, 5.36, 19.6], [2.8, 3.63, 20.4], [0.0, 3.63, 20.4], [4.2, 1.9, 21.21], [1.4, 3.64, 22.31], [1.4, 0.46, 22.4], [4.21, 3.18, 24.11], [4.14, 6.35, 24.25], [1.37, 1.79, 25.38], [2.72, 12.58, 26.12], [5.55, 0.03, 26.15], [4.2, 4.61, 26.82], [1.23, 0.0, 28.11], [1.71, 3.26, 28.12], [4.21, 7.45, 7.26], [4.2, 10.67, 7.05], [1.4, 12.59, 8.08], [2.8, 10.83, 8.93], [0.01, 10.82, 8.92], [4.21, 9.11, 9.8], [1.4, 10.91, 10.88], [1.4, 7.7, 10.98], [4.2, 10.44, 12.68], [4.2, 7.26, 12.77], [1.4, 9.0, 13.88], [2.8, 7.27, 14.68], [0.0, 7.27, 14.68], [4.2, 11.86, 15.49], [1.4, 7.27, 16.59], [1.4, 10.42, 16.68], [4.2, 6.81, 18.4], [4.2, 9.95, 18.49], [1.4, 11.68, 19.6], [2.8, 9.95, 20.4], [0.0, 9.95, 20.4], [4.2, 8.22, 21.21], [1.4, 9.96, 22.31], [1.4, 6.78, 22.4], [4.22, 9.53, 24.1], [4.12, 0.03, 24.23], [1.37, 8.08, 25.28], [2.75, 6.35, 26.13], [5.56, 6.39, 26.16], [4.19, 10.96, 26.89], [1.26, 6.41, 28.15], [1.69, 9.53, 27.89], [2.43, 1.01, 52.81], [1.08, 3.11, 53.44], [0.06, 3.11, 51.21], [4.39, 1.01, 51.13], [2.85, 1.01, 49.01], [1.31, 3.11, 49.05], [0.06, 3.11, 46.93], [4.39, 1.01, 46.93], [2.86, 1.01, 44.82], [1.33, 3.12, 44.82], [0.06, 3.11, 42.71], [4.39, 1.01, 42.71], [2.86, 1.01, 40.6], [1.33, 3.12, 40.6], [0.06, 3.11, 38.49], [4.39, 1.01, 38.49], [2.86, 1.01, 36.38], [1.33, 3.12, 36.39], [0.02, 3.09, 34.35], [4.37, 0.98, 34.25], [2.84, 0.95, 32.11], [1.38, 3.12, 32.33], [5.08, 3.12, 30.87], [4.12, 1.19, 29.8], [2.43, 5.22, 52.81], [1.08, 7.32, 53.44], [0.06, 7.32, 51.21], [4.39, 5.22, 51.13], [2.85, 5.22, 49.01], [1.31, 7.33, 49.05], [0.06, 7.33, 46.93], [4.39, 5.22, 46.93], [2.86, 5.22, 44.82], [1.33, 7.33, 44.82], [0.06, 7.33, 42.71], [4.39, 5.22, 42.71], [2.86, 5.22, 40.6], [1.33, 7.33, 40.6], [0.06, 7.33, 38.49], [4.39, 5.22, 38.49], [2.86, 5.22, 36.38], [1.33, 7.33, 36.39], [0.08, 7.37, 34.26], [4.43, 5.24, 34.33], [2.86, 5.29, 32.26], [1.32, 7.36, 32.12], [5.55, 7.08, 30.08], [4.08, 5.1, 29.97], [2.43, 9.43, 52.81], [1.08, 11.54, 53.44], [0.06, 11.54, 51.21], [4.39, 9.43, 51.13], [2.85, 9.43, 49.01], [1.31, 11.54, 49.05], [0.06, 11.54, 46.93], [4.39, 9.43, 46.93], [2.86, 9.43, 44.82], [1.33, 11.54, 44.82], [0.06, 11.54, 42.71], [4.39, 9.43, 42.71], [2.86, 9.43, 40.6], [1.33, 11.54, 40.6], [0.06, 11.54, 38.49], [4.39, 9.43, 38.49], [2.86, 9.43, 36.38], [1.33, 11.54, 36.39], [0.09, 11.52, 34.23], [4.36, 9.45, 34.23], [2.98, 9.42, 31.98], [1.3, 11.5, 32.03], [5.49, 11.76, 29.96], [4.45, 9.36, 29.77]], "largest_force_eV_per_A": 0.029}, "run_times": ["structure search with the learned potential PET-MAD and D3 (136 atoms): 169 s on 16 vCPUs (AMD EPYC).", "r²SCAN+rVV10 potentials and edges of a bulk crystal in our DFT code, 2 runs (4 to 8 atoms): 4 to 9 s each on 16 vCPUs (AMD EPYC, Intel Xeon).", "HSE06 band edges of a bulk crystal in our DFT code, 2 runs (4 to 8 atoms): 7 to 12 s each on 16 vCPUs (AMD EPYC).", "r²SCAN+rVV10 relaxation of a slab in our DFT code, 5 runs (64 to 136 atoms): 70 to 457 s each on 16 vCPUs (AMD EPYC).", "r²SCAN+rVV10 single point of a slab in our DFT code, 5 runs (64 to 136 atoms): 46 to 219 s each on 16 vCPUs (AMD EPYC)."]}